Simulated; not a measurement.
{"material": "Pnnm CaCl₂(010) on I-42d CuGaS₂(110)", "family": "junctions of semiconductors and insulators", "design": {"substrate": "CuGaS2", "film": "CaCl2", "fit": 1}, "method": "One abrupt interface between two stoichiometric slabs in vacuum, at 0 K, with the film strained to the substrate. Indices are on the axes of each space group's standard setting. Each crystal was relaxed beforehand in r²SCAN+rVV10 in VASP. The learned potential PET-MAD ranked its faces and endings, and with D3 chose the arrangement, and but for magnetic metals and some other magnets set the film's thinning and inner displacements and each slab's far face, which DFT holds as they are. r²SCAN+rVV10 in our DFT code (PAW, 480 eV, dipole correction) relaxed up to 6 Å on each side of the interface, and the same atoms of each slab alone, for up to three pairs of endings. The values are those of the pair with the highest work of separation less the cost of its two cuts, which is the potential's less what the bare slabs gain in DFT. Band edges are those of the unstrained bulk crystals in HSE06, plus any spin–orbit shift from r²SCAN in VASP, lined up by the atoms' potentials in each slab's middle, and followed to the interface along any field there.", "check_against_measurements": {"summary": "The valence offsets were compared with published measurements on 103 pairs, whatever face was measured, and the conduction offsets on 40, many of them derived from measured gaps. They were 0.91 and 0.93 eV off (root mean square). Half of the valence offsets were within 0.38 eV, but 19 missed by over 1 eV, and the worst by 3.9 eV. Sorted afterwards, those with a face that is said to be made neutral by a partly filled plane, or with a warning of a field, did no better than predicting no change, and those with a gap of over 6 eV were about 1.2 eV off. The work and the dipole are unchecked. About a fifth of the library was added after this comparison: most of its magnets, ordered alloys and semimetals, every crystal of over 24 atoms, and those with Pr, Nd or a noble gas.", "properties": {"valence offset": {"bar": "missed, with a mean error in a change of 0.92 eV, against a bar of 0.35 and 1.76 for predicting no change", "least_change_taken_as_resolved": "0.95 eV"}, "conduction offset": {"bar": "missed, with a mean error in a change of 0.70 eV, against a bar of 0.35 and 1.42 for predicting no change", "least_change_taken_as_resolved": "0.95 eV"}}}, "known_limit": "Our DFT code often warns that a k-mesh, which is shifted off Γ, lacks the crystal's symmetry. For 107 bulk crystals with that warning, the HSE06 gaps were within 0.1 eV of VASP's. Its effect on the slabs is untested.", "warnings": ["Nothing tests how far the two crystals would react in time, or whether this interface could be grown. Other faces, endings or oxygen contents can give very different values."], "caution": "Some of these results are doubtful; see the notes after them.", "substrate": {"formula": "CuGaS2", "space_group": "I-42d", "lattice_lengths_A": [5.306, 5.306, 10.462], "face": "(110)", "cells_in_the_ending": 1, "outer_planes_before_relaxing": "CuGaS₂, CuGaS₂ at 1.9 Å", "on_the_relaxed_bare_face": "each element's outermost atom lies at a depth of 0.0 Å for S, 0.8 Å for Cu and 0.8 Å for Ga", "hse06_gap_eV": 2.18, "r2scan_rvv10_gap_without_spin_orbit_coupling_eV": 1.28, "spin_orbit_coupling_included": true, "bare_ionisation_energy_eV": 6.03, "bare_electron_affinity_eV": 3.84}, "film": {"formula": "CaCl2", "space_group": "Pnnm", "lattice_lengths_A": [6.204, 6.471, 4.142], "face": "(010)", "cells_in_the_ending": 1, "outer_planes_before_relaxing": "Cl, Ca at 1.1 Å, Cl at 2.2 Å", "on_the_relaxed_bare_face": "each element's outermost atom lies at a depth of 0.0 Å for Cl and 1.2 Å for Ca", "note": "The lattice lengths are the unstrained crystal's, and the bare levels the strained film's.", "hse06_gap_eV": 7.04, "r2scan_rvv10_gap_without_spin_orbit_coupling_eV": 6.0, "spin_orbit_coupling_included": false, "bare_ionisation_energy_eV": 8.92, "bare_electron_affinity_eV": 1.88}, "fit": "3 cells of CaCl₂(010) on 2 of CuGaS₂(110), with [101] along [1-10], in 78.5 Å² and 150 atoms; the film is strained by +3.7% and −1.8% in the plane and −0.9% along its normal", "values": {"valence_offset_eV": -2.96, "conduction_offset_eV": 1.9, "work_of_separation_J_per_m2": 0.41, "shortest_distance_across_A": 2.28, "interface_dipole_eV": -0.07, "alignment": "straddling (type I), with the lower conduction edge in CuGaS₂ and the higher valence edge in CuGaS₂"}, "standard_errors": {}, "definitions": {"valence_offset_eV": "The film's valence edge less the substrate's.", "conduction_offset_eV": "The film's conduction edge less the substrate's.", "work_of_separation_J_per_m2": "The energy to part the interface into two relaxed slabs, with the film still strained.", "shortest_distance_across_A": "The shortest distance between an atom of the substrate and one of the film.", "interface_dipole_eV": "How far joining raises the film's levels against the substrate's, from where a common vacuum level puts them."}, "search": ["the learned potential PET-MAD, with D3's dispersion, relaxed 32 placings, and has a work of separation of 0.45 J/m² for this one", "CuGaS₂ ends, before relaxing and in one cell of its face, in CuGaS₂, CuGaS₂ at 1.9 Å", "CaCl₂ ends, before relaxing and in one cell of its face, in Cl, Ca at 1.1 Å, Cl at 2.2 Å"], "other_endings": [], "bonding": "shortest distance across 2.28 Å (Cl–Ga, the film's atom first); contacts within 1.17 times their covalent radii and 0.7 Å of both atoms' shortest: Cl–Ga 2.5 per nm² at 2.28–2.38 Å, Cl–Cu 1.3 per nm² at 2.45 Å, Ca–S 3.8 per nm² at 2.90–3.03 Å", "structure": {"cell_A": [[4.373, 6.097, 0.0], [-8.502, 6.097, 0.0], [0.0, 0.0, 56.0]], "symbols": "S Cu Ga S S Cu Ga S S Cu Ga S S Cu Ga S S Cu Ga S S Cu Ga S S Cu Ga S S Cu Ga S S Cu Ga S S Cu Ga S S Cu Ga S S Cu Ga S S Cu Ga S S Cu Ga S S Cu Ga S S Cu Ga S S Cu Ga S S Cu Ga S S Cu Ga S S Cu Ga S S Cu Ga S S Cu Ga S S Cu Ga S S Cu Ga S Cl Ca Cl Cl Ca Cl Cl Ca Cl Cl Ca Cl Cl Ca Cl Cl Ca Cl Cl Ca Cl Cl Ca Cl Cl Ca Cl Cl Ca Cl Cl Ca Cl Cl Ca Cl Cl Ca Cl Cl Ca Cl Cl Ca Cl Cl Ca Cl Cl Ca Cl Cl Ca Cl", "substrate_atoms": 96, "positions_from_the_learned_potential_A": [[-1.05, 5.41, 7.88], [-1.37, 3.24, 8.41], [-5.57, 6.47, 8.4], [-5.25, 8.43, 7.56], [0.09, 2.28, 9.79], [-6.15, 8.97, 9.58], [-2.13, 6.09, 9.76], [2.2, 5.25, 9.76], [-5.24, 8.38, 11.63], [-5.29, 6.09, 11.62], [-1.01, 3.06, 11.64], [-1.02, 5.35, 11.64], [2.22, 5.34, 13.51], [0.0, 0.0, 13.51], [2.19, 3.05, 13.51], [0.03, 2.29, 13.51], [-1.0, 5.33, 15.39], [-1.03, 3.05, 15.39], [-5.28, 6.1, 15.39], [-5.25, 8.39, 15.39], [0.03, 2.29, 17.26], [2.19, 3.05, 17.26], [0.0, 0.0, 17.26], [2.22, 5.33, 17.26], [-5.25, 8.38, 19.14], [-5.28, 6.1, 19.14], [-1.03, 3.05, 19.14], [-1.0, 5.34, 19.14], [2.22, 5.34, 21.01], [0.0, 0.0, 21.01], [2.19, 3.05, 21.01], [0.03, 2.29, 21.02], [-1.0, 5.33, 22.89], [-3.1, 9.15, 22.89], [-5.28, 6.1, 22.89], [-5.25, 8.39, 22.89], [0.04, 2.29, 24.76], [-6.31, 9.15, 24.76], [-8.5, 6.1, 24.75], [2.22, 5.33, 24.77], [-5.28, 8.37, 26.64], [-5.23, 6.06, 26.76], [-3.13, 9.18, 26.71], [-0.92, 5.33, 26.58], [1.98, 5.33, 28.83], [3.97, 6.2, 28.17], [2.06, 3.15, 28.39], [-0.11, 2.35, 28.58], [-7.49, 5.41, 7.88], [-3.43, 9.33, 8.41], [0.86, 6.47, 8.4], [-3.19, 2.34, 7.56], [-1.98, 8.38, 9.79], [0.29, 8.97, 9.58], [4.31, 6.09, 9.76], [-4.24, 5.25, 9.76], [-3.17, 2.29, 11.63], [1.14, 6.09, 11.62], [-3.08, 9.16, 11.64], [-3.08, 11.44, 11.64], [-4.22, 5.34, 13.51], [-2.06, 6.1, 13.51], [-4.25, 3.05, 13.51], [-2.04, 8.38, 13.51], [-3.07, 11.43, 15.39], [-3.1, 9.15, 15.39], [1.15, 6.1, 15.39], [-3.19, 2.29, 15.39], [-2.03, 8.39, 17.26], [-4.25, 3.05, 17.26], [-2.06, 6.1, 17.26], [-4.22, 5.33, 17.26], [1.18, 8.38, 19.14], [1.15, 6.1, 19.14], [-3.1, 9.15, 19.14], [-7.44, 5.34, 19.14], [-4.22, 5.34, 21.01], [-2.06, 6.1, 21.01], [-4.25, 3.05, 21.01], [-2.04, 8.38, 21.02], [-3.07, 11.43, 22.89], [-1.03, 3.05, 22.89], [1.15, 6.1, 22.89], [-3.19, 2.29, 22.89], [-2.07, 8.41, 24.8], [0.07, 9.17, 24.73], [-2.07, 6.12, 24.76], [-4.23, 5.35, 24.79], [1.2, 8.32, 26.54], [1.32, 6.02, 26.77], [-1.06, 3.05, 26.62], [-7.45, 5.38, 26.63], [-4.22, 5.32, 28.68], [-2.33, 6.23, 28.03], [-4.3, 3.14, 28.24], [-2.02, 8.38, 28.55], [-5.22, 6.27, 48.44], [-7.36, 7.3, 47.21], [-5.21, 8.85, 46.24], [-7.41, 5.75, 45.01], [-5.18, 10.41, 44.03], [1.17, 2.94, 42.98], [-5.23, 5.98, 41.89], [-7.37, 7.36, 40.83], [-5.22, 8.75, 39.77], [-7.4, 5.7, 38.68], [-5.18, 10.41, 37.62], [1.17, 2.94, 36.56], [-5.23, 5.98, 35.47], [-7.36, 7.35, 34.46], [-5.26, 8.75, 33.46], [-2.94, 11.2, 33.04], [-5.16, 10.73, 31.46], [-5.48, 8.31, 30.22], [3.37, 6.27, 48.44], [1.22, 7.3, 47.21], [-1.0, 2.76, 46.24], [1.18, 5.75, 45.01], [-0.97, 4.31, 44.03], [-3.12, 2.94, 42.98], [3.36, 5.98, 41.89], [1.21, 7.36, 40.83], [-1.01, 2.65, 39.77], [1.18, 5.7, 38.68], [-0.97, 4.32, 37.62], [-3.12, 2.94, 36.56], [3.36, 5.98, 35.47], [1.19, 7.28, 34.37], [-0.98, 2.09, 32.78], [0.85, 5.29, 32.36], [-1.11, 4.05, 30.83], [-3.35, 2.44, 30.26], [-0.93, 6.27, 48.44], [-3.07, 7.3, 47.21], [-0.92, 8.85, 46.24], [-3.11, 5.75, 45.01], [-5.26, 4.31, 44.03], [-3.04, 9.03, 42.98], [-0.94, 5.98, 41.89], [-3.08, 7.36, 40.83], [-0.93, 8.75, 39.77], [-3.11, 5.7, 38.68], [-5.26, 4.32, 37.62], [-3.04, 9.03, 36.56], [-0.94, 5.98, 35.47], [-3.07, 7.37, 34.4], [-0.88, 8.56, 33.16], [-2.97, 5.55, 32.23], [-5.3, 4.51, 31.25], [-3.11, 11.37, 29.91]], "relaxed_positions_A": [[-1.05, 5.41, 7.88], [-1.37, 3.24, 8.41], [-5.57, 6.47, 8.4], [-5.25, 8.43, 7.56], [0.09, 2.28, 9.79], [-6.15, 8.97, 9.58], [-2.13, 6.09, 9.76], [2.2, 5.25, 9.76], [-5.24, 8.38, 11.63], [-5.29, 6.09, 11.62], [-1.01, 3.06, 11.64], [-1.02, 5.35, 11.64], [2.22, 5.34, 13.51], [0.0, 0.0, 13.51], [2.19, 3.05, 13.51], [0.03, 2.29, 13.51], [-1.0, 5.33, 15.39], [-1.03, 3.05, 15.39], [-5.28, 6.1, 15.39], [-5.25, 8.39, 15.39], [0.03, 2.29, 17.26], [2.19, 3.05, 17.26], [0.0, 0.0, 17.26], [2.22, 5.33, 17.26], [-5.25, 8.38, 19.14], [-5.28, 6.1, 19.14], [-1.03, 3.05, 19.14], [-1.0, 5.34, 19.14], [2.22, 5.34, 21.01], [0.0, 0.0, 21.01], [2.19, 3.05, 21.01], [0.03, 2.29, 21.02], [-1.0, 5.33, 22.89], [-3.1, 9.15, 22.89], [-5.28, 6.1, 22.89], [-5.25, 8.39, 22.89], [0.04, 2.29, 24.76], [-6.31, 9.15, 24.76], [-8.5, 6.1, 24.75], [2.22, 5.33, 24.78], [-5.28, 8.37, 26.64], [-5.25, 6.07, 26.77], [-3.13, 9.17, 26.71], [-0.93, 5.34, 26.59], [1.97, 5.32, 28.83], [3.95, 6.21, 28.18], [2.06, 3.14, 28.39], [-0.11, 2.36, 28.57], [-7.49, 5.41, 7.88], [-3.43, 9.33, 8.41], [0.86, 6.47, 8.4], [-3.19, 2.34, 7.56], [-1.98, 8.38, 9.79], [0.29, 8.97, 9.58], [4.31, 6.09, 9.76], [-4.24, 5.25, 9.76], [-3.17, 2.29, 11.63], [1.14, 6.09, 11.62], [-3.08, 9.16, 11.64], [-3.08, 11.44, 11.64], [-4.22, 5.34, 13.51], [-2.06, 6.1, 13.51], [-4.25, 3.05, 13.51], [-2.04, 8.38, 13.51], [-3.07, 11.43, 15.39], [-3.1, 9.15, 15.39], [1.15, 6.1, 15.39], [-3.19, 2.29, 15.39], [-2.03, 8.39, 17.26], [-4.25, 3.05, 17.26], [-2.06, 6.1, 17.26], [-4.22, 5.33, 17.26], [1.18, 8.38, 19.14], [1.15, 6.1, 19.14], [-3.1, 9.15, 19.14], [-7.44, 5.34, 19.14], [-4.22, 5.34, 21.01], [-2.06, 6.1, 21.01], [-4.25, 3.05, 21.01], [-2.04, 8.38, 21.02], [-3.07, 11.43, 22.89], [-1.03, 3.05, 22.89], [1.15, 6.1, 22.89], [-3.19, 2.29, 22.89], [-2.07, 8.41, 24.8], [0.08, 9.17, 24.73], [-2.07, 6.13, 24.75], [-4.23, 5.35, 24.8], [1.2, 8.32, 26.54], [1.3, 6.04, 26.76], [-1.05, 3.06, 26.61], [-7.46, 5.37, 26.64], [-4.24, 5.32, 28.68], [-2.35, 6.23, 28.04], [-4.31, 3.14, 28.23], [-2.02, 8.38, 28.56], [-5.22, 6.25, 48.45], [-7.36, 7.27, 47.22], [-5.21, 8.83, 46.25], [-7.4, 5.73, 45.02], [-5.18, 10.38, 44.04], [1.17, 2.91, 42.99], [-5.23, 5.96, 41.9], [-7.37, 7.34, 40.84], [-5.22, 8.72, 39.78], [-7.4, 5.68, 38.69], [-5.18, 10.39, 37.63], [1.17, 2.91, 36.57], [-5.23, 5.96, 35.48], [-7.35, 7.33, 34.44], [-5.25, 8.74, 33.47], [-2.93, 11.17, 33.05], [-5.15, 10.74, 31.44], [-5.46, 8.31, 30.23], [3.37, 6.25, 48.45], [1.22, 7.27, 47.22], [-1.0, 2.73, 46.25], [1.18, 5.73, 45.02], [-0.97, 4.28, 44.04], [-3.12, 2.91, 42.99], [3.36, 5.96, 41.9], [1.22, 7.34, 40.84], [-1.01, 2.63, 39.78], [1.18, 5.68, 38.69], [-0.97, 4.29, 37.63], [-3.12, 2.91, 36.57], [3.36, 5.96, 35.48], [1.19, 7.25, 34.36], [-0.99, 2.07, 32.8], [0.85, 5.27, 32.37], [-1.11, 4.03, 30.83], [-3.35, 2.44, 30.28], [-0.92, 6.25, 48.45], [-3.07, 7.27, 47.22], [-0.92, 8.83, 46.25], [-3.11, 5.73, 45.02], [-5.26, 4.28, 44.04], [-3.04, 9.01, 42.99], [-0.94, 5.96, 41.9], [-3.08, 7.34, 40.84], [-0.92, 8.72, 39.78], [-3.11, 5.68, 38.69], [-5.26, 4.29, 37.63], [-3.04, 9.01, 36.57], [-0.94, 5.96, 35.48], [-3.07, 7.35, 34.39], [-0.88, 8.55, 33.18], [-2.98, 5.54, 32.23], [-5.3, 4.47, 31.23], [-3.1, 11.42, 29.94]], "largest_force_eV_per_A": 0.062}, "notes_on_the_results": {"warnings": ["The joined cell has rearranged, moving an atom of Cl in CaCl₂ by 2.4 Å, and another search could end elsewhere.", "The crystals have begun to react or mix, and the values include that. These atoms have lost at least half of their shortest bonds to their own crystal, and are bonded to the other: 1 Cl of CaCl₂ (from Ca to Ga)."]}, "run_times": ["structure search with the learned potential PET-MAD and D3 (150 atoms): 438 s on 16 vCPUs (AMD EPYC).", "r²SCAN+rVV10 potentials and edges of a bulk crystal in our DFT code, 2 runs (6 to 8 atoms): 4 to 7 s each on 16 vCPUs (AMD EPYC).", "HSE06 band edges of a bulk crystal in our DFT code, 2 runs (6 to 8 atoms): 8 to 11 s each on 16 vCPUs (AMD EPYC).", "r²SCAN+rVV10 relaxation of a slab in our DFT code, 3 runs (54 to 150 atoms): 32 to 228 s each on 16 vCPUs (AMD EPYC).", "r²SCAN+rVV10 single point of a slab in our DFT code, 3 runs (54 to 150 atoms): 44 to 230 s each on 16 vCPUs (AMD EPYC, Intel Xeon)."]}